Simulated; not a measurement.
{"formula": "Hf4C2Se", "space_group": "R-3m", "property": "magnetic ground state among collinear orders", "method": {"name": "r²SCAN", "program": "dft", "known_error": "On metals with no moment on V to Ni or in an f shell in our tests, it told rightly whether a magnet has a net moment or is an antiferromagnet in 4 of 7, gave moments to 7 of 18 that have no magnetic order, and made weak magnets' moments several times too large. Its competing phases and elements may have used any of our builds. Put on one zero, their energies agreed within 0.13 meV per atom in nine of ten, but about one magnetic run in fifty ended in another state."}, "notes": ["The moments are spins alone, and a site's is that within a sphere whose radius is about 0.4 of its atom's shortest bond.", "A label such as Hf1 counts that element's sites, in the structure's order.", "The values with spin–orbit coupling rest on a further run, with no atom moved and the spins started along c. All the others leave it out.", "The polarisation is averaged over about 0.1 eV."], "caution": "Some of these results are doubtful; see the notes after them.", "structure": {"cell": {"a": 3.374, "c": 34.455}, "sites": [["Hf", "6c", 0, 0, 0.1278], ["Hf", "6c", 0, 0, 0.2759], ["C", "6c", 0, 0, 0.4235], ["Se", "3a", 0, 0, 0]], "relaxed_in": "r²SCAN", "starting_structure": "a guess, made by putting other elements into a known structure and scaling its cell"}, "values": {"magnetic_order": "ferromagnetic", "kind_of_order_is_decided_in_this_method": false, "net_moment_μB_per_formula_unit": 0.32, "magnetisation_T": 0.032, "site_moments_μB": {"Hf1": 0.04}, "spin_polarisation_at_fermi_level_percent": 37, "with_spin_orbit": {"net_spin_moment_μB_per_formula_unit": 0.32}, "without_it_on_the_same_k_points": {"net_spin_moment_μB_per_formula_unit": 0.32}, "list_of_orders": [{"order": "parallel spins", "energy_meV_per_magnetic_atom": 0}, {"order": "no moments", "energy_meV_per_magnetic_atom": 3.6}]}, "ground_state": {"method": "r²SCAN", "program": "dft", "energy_above_hull_meV_per_atom": 51}, "notes_on_the_results": {"notes": ["By their coarse meshes of k-points, the list's energies can be several meV off.", "The magnetic order is undecided, since the lowest states are too close to rank with confidence. One of them has no moments, and the values are for another. DFT often gives a metal weak moments that the real one lacks, so this one's may not be real.", "No state is clearly lower than this one, of those found from six collinear starts. The list's distances and energies, per magnetic atom, are from rougher runs with fewer k-points, on the structure relaxed from parallel spins. With the full k-points, and relaxed only where that promised a gain, the best other state lies 1.8 meV per magnetic atom higher. Most of the moment lies outside the spheres of the atoms that count as magnetic, so these energies aren't couplings between those atoms' spins. One rougher run, whose opposed spins are slight within the atomic spheres, ended 0.6 meV per magnetic atom below parallel spins, and isn't counted among the other states. The atoms that count as magnetic here are half of the Hf."]}}